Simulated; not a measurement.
{"film": "amorphous Ga₂O₃", "defect": "one added F", "series": "Added F atoms in amorphous Ga₂O₃, from site to site", "method": "Plane-wave PAW DFT in our DFT code, at the one k-point (¼, ¼, ¼) and at the film's own fixed lattice. r²SCAN found the structures, with the middle of a smooth cutoff at 330 eV in the searches and then at 540 eV. HSE06, DD-PBE0 and HISS are single points at those structures, at 510 eV. DD-PBE0 has 1/ε∞ = 0.307 of exact exchange, by the film's calculated ε∞, and HISS is a double range-separated hybrid. An even number of electrons was relaxed without spin, and then tested for a lower magnetic state in r²SCAN, but not in the hybrids. \"HSE06, relaxed\" is no single point, but has each structure converged again in HSE06. At each charge DFT relaxed starting structures about the site. Where a first round of those gave a form of the wanted sort, with an even number of electrons, a learned potential proposed more. The lowest form of that sort was taken, which needn't be the lowest in the cell. Where hops were searched, it then settled, step by step, into any lower minimum that it reaches with its charge kept, either over less than 0.2 eV or, if that minimum is no hop away, by a way no higher than its lowest hop. The film wasn't annealed about it. Only the ion F⁻ was searched, between the film's atoms or in the place of an O that it pushes out. The first starts lay within about 3.5 Å of the chosen O, and were followed wherever they relaxed to. A hop moves the defect by over 1.5 Å, or changes which anions are bonded to each other. It keeps its charge all the way, and in r²SCAN has a barrier back of at least 0.15 eV. Ways on which the charge leaves for a band weren't aimed at, and don't count. A move of under 2.5 Å counts only if the ion both loses a metal and gains one. Changing places with an O was hardly searched. A hop may only cross the void that it's in, and leaving that can take several times as much, so the lowest doesn't show how mobile it is. A hop's barrier is r²SCAN's highest saddle over the start, with no zero-point energy or correction for images. Where it has several, those within 0.1 eV of that one were tested too, and some lower ones, as where its prefactor is large. Its rate adds the waiting time over any of them that lengthens the wait by a quarter or more in some method. An untested one may still be the slowest. A rate is along that one way, and counts no time in any minimum but the start. A hop's end may fall further. A single hop may be undone, so these aren't the activation energies of diffusion. Climbing-image nudged elastic bands (NEBs) ran towards the likeliest neighbouring minima. A saddle was sought at each hump, and any that converged was relaxed down both sides, until saddles, or NEBs with no hump, joined the two ends, or a few rounds had run. The lowest hops found are given, with each sort of end in turn. Rates are from harmonic transition-state theory with quantum modes and no thermal expansion, times Skodje and Truhlar's tunnelling factor for a parabolic barrier. A prefactor is one saddle's rate divided by exp(−barrier/kT), so it includes the zero-point energy, which the barrier leaves out. Every method's rate has r²SCAN's prefactor, in which any other mode within 15 cm⁻¹ of zero counts as 15. The modes are the whole cell's, at the lower cutoff. Structures and charges are r²SCAN's. A way that was still unjoined after a few rounds of NEBs was dropped, unless those put it under every joined hop, in which case more were run. In, Ga and Zn count as bonded to O, F or N within 2.65, 2.35 and 2.5 Å, and to Cl within 0.35 more. Two anions are bonded within 2.1 Å, or 2.3 with Cl. A metal's count of O leaves out an added O₂. Its bond to O is broken or made if it passes that length by 0.15 Å on both sides.", "film's_making": "The film is modelled by 8 cubic, periodic and stoichiometric cells of 180 atoms, with no surface and no hydrogen of their own. A learned potential cooled each from a melt, at 10 K/ps from 1,900 to 700 K, at no pressure. r²SCAN relaxed the cells to zero pressure, though a cube keeps a shear stress of about 1 GPa, and aged them: it put a vacancy (neutral, and +2) or a proton at each O, or a hydride beside each metal atom, relaxed, undid that and relaxed again, and kept any form that was over 0.04 eV lower with no O–O or metal–metal bond. A wider search can still find lower ones. A sputtered or ALD film isn't made so, and its structure may differ.", "known_errors": "At 14 sites of seven such defects in two compositions, r²SCAN's search was repeated with about twice the starts and paths. Two, of F and Cl in an O's place, found lower starts and hadn't ended. Of the others' 14 lowest barriers, eight stayed within 0.05 eV, and six fell, by 3 to 23%, so a lower hop is often missed. Converged again in cells four times as large, in r²SCAN at the lower cutoff, 13 barriers moved by 0.06 eV (root mean square; 4% of their mean), and one of them by about 20%. Another, which moves 26 atoms, didn't converge there. At the same structures, 94 r²SCAN barriers, none of them O₂'s, differed in VASP by 0.05 eV (root mean square; 4% of their mean), and the oxide ion's by 9%. Against the RPA at the same structures, 131 barriers of F, Cl, N₂ and the oxide ion differed by 8% in r²SCAN, 4% in HSE06, 5% in DD-PBE0 and 14% in HISS (root mean squares, over their mean of 1.3 eV). These defects' prefactors weren't tested, and nor was the harmonic approximation.", "lab_check": "We know of no measured barrier or rate that is surely this defect's, so these values are unchecked.", "cell": {"atoms": "Ga72 O108", "side_Å": 12.88, "film's_density_g/cm³": 5.26}, "site": "cell 2, site 154, an O that was chosen at random, apart from its cell's others", "charges": [{"charge": "−1", "start": {"it_is": "a fluoride ion", "its_anions": [{"atom": "F", "its_metals_(and_how_many_O_each_has)": "Ga at 1.83 Å (3 O), Ga at 2.23 Å (4 O)", "Bader_charge_e": -0.78}]}, "search": "21 relaxations at neighbouring places, 27 NEBs and 19 saddles, some of which may be the same", "hops": [{"hop": "F moves to another place", "its_move_Å": 1.93, "its_metals": {"kept": "none", "lost": "Ga2", "gained": "Ga"}, "saddles_on_the_way": 2, "at_the_highest": "a rearrangement on the way", "film's_change": {"furthest_move": "F by 1.93 Å", "move_over_0.5_Å": "1 F, 2 Ga and 2 O", "bonds_broken": "1 Ga–O", "bonds_made": "3 Ga–O"}, "saddle": {"its_unstable_mode_moves_most": "Ga", "its_anions": [{"atom": "F", "its_metals_(and_how_many_O_each_has)": "Ga at 1.86 Å (4 O)", "Bader_charge_e": -0.8}], "atoms_within_3.5_Å_of_the_moving_F_xyz": "F 0.00 0.00 0.00; Ga -0.66 0.95 1.46; Ga 0.76 -1.27 -2.06; O 1.85 -1.83 -0.78; O -1.86 2.01 0.52; O 0.56 0.21 2.79; O -2.27 0.04 1.94; Ga 1.02 -2.91 0.47; O -0.67 -3.04 -0.28; O -2.92 -1.02 -0.56; O 0.72 0.19 -3.07; O 2.58 1.38 -1.34; O 0.33 2.56 1.96; Ga -3.32 0.72 0.47", "imaginary_wavenumber_cm⁻¹": 86}, "end": {"it_is": "a fluoride ion", "its_anions": [{"atom": "F", "its_metals_(and_how_many_O_each_has)": "Ga at 1.81 Å (4 O)", "Bader_charge_e": -0.79}]}, "end_over_the_start_eV": {"r²SCAN": 0.98, "HSE06": 0.89, "DD-PBE0": 0.87, "HISS": 0.85, "HSE06, relaxed": 0.89}, "barrier_eV": {"r²SCAN": 1.12, "HSE06": 1.06, "DD-PBE0": 1.06, "HISS": 1.05, "HSE06, relaxed": 1.07}, "barrier's_range_across_methods": {"eV": 0.08, "percent_of_their_mean": 7}, "zero-point_change_eV": 0.0, "other_saddles_that_slow_it": [{"over_r²SCAN's_highest_eV": {"r²SCAN": -0.11, "HSE06": -0.07, "DD-PBE0": -0.06, "HISS": -0.03}, "imaginary_wavenumber_cm⁻¹": 95, "zero-point_change_eV": -0.03, "prefactor_THz": {"100 °C": 16.0, "250 °C": 15.0, "400 °C": 15.0}}], "rates": {"100 °C": {"prefactor_THz": 9.1, "log10_of_the_rate_per_second": {"r²SCAN": -2.2, "HSE06": -1.4, "DD-PBE0": -1.4, "HISS": -1.3, "HSE06, relaxed": -1.5}, "range_in_decades": 1.0}, "250 °C": {"prefactor_THz": 10.0, "log10_of_the_rate_per_second": {"r²SCAN": 2.2, "HSE06": 2.7, "DD-PBE0": 2.7, "HISS": 2.8, "HSE06, relaxed": 2.7}, "range_in_decades": 0.6}, "400 °C": {"prefactor_THz": 11.0, "log10_of_the_rate_per_second": {"r²SCAN": 4.6, "HSE06": 5.0, "DD-PBE0": 5.0, "HISS": 5.0, "HSE06, relaxed": 5.0}, "range_in_decades": 0.5}}, "notes": ["Its rates count the other saddle given too, while the barrier and the prefactor beside them are those of r²SCAN's highest alone. A height over it is from single points at both saddles, as the search left them, with spin tested only at a narrow gap. Relaxed HSE06 takes HSE06's."]}, {"hop": "F moves to another place", "its_move_Å": 3.28, "its_metals": {"kept": "none", "lost": "Ga2", "gained": "Ga2"}, "saddles_on_the_way": 2, "film's_change": {"furthest_move": "F by 3.28 Å", "move_over_0.5_Å": "1 F, 1 O and 1 Ga", "bonds_made": "2 Ga–O"}, "saddle": {"its_unstable_mode_moves_most": "F", "its_anions": [{"atom": "F", "its_metals_(and_how_many_O_each_has)": "Ga at 2.01 Å (5 O), Ga at 2.31 Å (4 O)", "Bader_charge_e": -0.81}], "atoms_within_3.5_Å_of_the_moving_F_xyz": "F 0.00 0.00 0.00; Ga -0.40 -1.95 -0.28; Ga 1.74 1.40 -0.60; O 0.44 -1.56 -1.89; O 1.52 1.78 1.22; O -0.88 -2.03 1.59; O -1.36 0.95 2.21; O 2.74 -0.14 -0.79; O 1.62 -2.31 0.46; O 0.94 1.81 -2.18; Ga -0.01 2.21 2.12; Ga 3.06 -1.14 0.82; O -2.14 -2.41 -1.01; Ga 2.28 -1.22 -2.22; Ga 0.93 -2.47 2.27", "imaginary_wavenumber_cm⁻¹": 99}, "end": {"it_is": "a fluoride ion", "its_anions": [{"atom": "F", "its_metals_(and_how_many_O_each_has)": "Ga at 1.95 Å (4 O), Ga at 2.06 Å (4 O)", "Bader_charge_e": -0.79}]}, "end_over_the_start_eV": {"r²SCAN": 0.87, "HSE06": 0.89, "DD-PBE0": 0.89, "HISS": 0.92, "HSE06, relaxed": 0.88}, "barrier_eV": {"r²SCAN": 1.39, "HSE06": 1.43, "DD-PBE0": 1.46, "HISS": 1.52, "HSE06, relaxed": 1.43}, "barrier's_range_across_methods": {"eV": 0.13, "percent_of_their_mean": 9}, "zero-point_change_eV": -0.05, "other_saddles_that_slow_it": [{"over_r²SCAN's_highest_eV": {"r²SCAN": -0.05, "HSE06": -0.1, "DD-PBE0": -0.12, "HISS": -0.17}, "imaginary_wavenumber_cm⁻¹": 97, "zero-point_change_eV": -0.02, "prefactor_THz": {"100 °C": 39.0, "250 °C": 41.0, "400 °C": 42.0}}], "rates": {"100 °C": {"prefactor_THz": 120.0, "log10_of_the_rate_per_second": {"r²SCAN": -4.9, "HSE06": -5.3, "DD-PBE0": -5.7, "HISS": -6.5, "HSE06, relaxed": -5.3}, "range_in_decades": 1.6}, "250 °C": {"prefactor_THz": 110.0, "log10_of_the_rate_per_second": {"r²SCAN": 0.4, "HSE06": 0.2, "DD-PBE0": -0.1, "HISS": -0.7, "HSE06, relaxed": 0.1}, "range_in_decades": 1.0}, "400 °C": {"prefactor_THz": 100.0, "log10_of_the_rate_per_second": {"r²SCAN": 3.3, "HSE06": 3.2, "DD-PBE0": 3.0, "HISS": 2.6, "HSE06, relaxed": 3.1}, "range_in_decades": 0.7}}, "notes": ["Its rates count the other saddle given too, while the barrier and the prefactor beside them are those of r²SCAN's highest alone. A height over it is from single points at both saddles, as the search left them, with spin tested only at a narrow gap. Relaxed HSE06 takes HSE06's."]}], "barriers_of_the_other_hops_that_were_found,_in_r²SCAN_at_the_lower_cutoff_eV": [1.84, 2.17]}], "note_on_the_runs": "A run of rough relaxations has up to four, with the time of all and the steps of the longest.", "run_times": ["rough r²SCAN relaxations of a search, in our DFT code, 6 runs (181 atoms): 133 to 1,941 s each on 4 vCPUs (AMD EPYC, Intel Xeon).", "rough r²SCAN bands, with their saddles and descents, in our DFT code, 27 runs (181 atoms): 205 to 3,289 s each on 4 vCPUs (AMD EPYC, Intel Xeon).", "r²SCAN saddle search and single point, in our DFT code, 2 runs (181 atoms): 286 to 581 s each on 8 vCPUs (AMD EPYC, Intel Xeon).", "single points in HSE06, DD-PBE0, HISS, with the search for lower states, in our DFT code, 4 runs (181 atoms): 38 to 54 s each on one H100.", "HSE06 saddle search and single point, in our DFT code, 2 runs (181 atoms): 27 to 29 s each on one H100.", "r²SCAN relaxation and single point, in our DFT code, 2 runs (181 atoms): 375 to 445 s each on 8 vCPUs (Intel Xeon).", "HSE06 relaxation and single point, in our DFT code, 2 runs (181 atoms): 20 to 25 s each on one H100.", "the whole cell's rough r²SCAN force constants, by finite differences, in our DFT code, 5 runs (181 atoms): 223 to 270 s each on one H100.", "single points in r²SCAN, HSE06, DD-PBE0, HISS, with the search for lower states, in our DFT code, 4 runs (181 atoms): 42 to 52 s each on one H100."]}